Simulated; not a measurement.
{"series": "Selective deposition: MoCl₅ [molybdenum pentachloride] on a layer of SiMe₂(NMe₂)₂ [bis(dimethylamino)dimethylsilane] on each surface", "what_changes": "the surface", "about": "These values are gathered from the members' own records, and the series may have further members that aren't given here. A pair of members is compared in the methods that have both. The methods disagree on it if two put it in opposite orders, each by more than any stated margin, and it's otherwise too close to tell if one is within that margin. Signs are counted likewise. A percentage is null where the mean size is within the margin. Agreement between methods doesn't show that they're right.", "quantities": [{"quantity": "the whole precursor's adsorption energy on the full layer, in eV", "methods_and_checks": ["Plane-wave PAW DFT on slabs in the DFT code. Learned potentials proposed the structures, r²SCAN+rVV10 converged them, and any other method is a single point on those. Energies have no zero-point terms. Each member has the fastest of its searched reactions, by transition-state theory at 250 °C and 10 Pa, so the sort can change along the series. A product can fall back until its by-product leaves, or until a further step uses it up, which is assumed to take a second. An H atom that splits off an arriving molecule on a metal is assumed not to return. The layer is one packing in a small periodic cell, on an ideal slab, and a missing molecule repeats in every cell. A real layer has a range of gaps, and boundaries and dirt, and can spread aside to make room. A co-reactant can also change it, as by hydrolysing a silane's remaining ligands. So these numbers don't say whether a real film grows. No barrier in a layer has been checked against a measurement. Forty cases on layers were searched again, from another seed and with twice the effort. In r²SCAN+rVV10, 76 bound states moved by 0.06 eV on average (5% of the binding), and three were lower by 0.2 to 0.9 eV. 126 reactions' tops moved by 0.15 eV (13% of their mean distance from the gas's level): 12 were lower by 0.2 to 1.3 eV, and 14 higher by 0.2 to 1.0. So the fastest rate at 250 °C moved over a hundredfold on 17 of 75 faces. Both searches share their potentials and their rules for sites, and can miss the same path. These are calculated steps on ideal slabs, and no forecast of whether or where a film grows, even where the methods agree. A rule that we built on such steps called 22 of 50 published cases of selective deposition rightly (44%), where always saying “no selectivity” gets 25."], "members": [{"member": "Cu₂O(100) with 5.6 bridging OH per nm² (a model of copper's native oxide)", "r²SCAN+rVV10": -2.51, "rev-vdW-DF2": -1.51, "optB88-vdW": -1.8, "HSE06-D3(BJ)": -2.14}, {"member": "amorphous Al₂O₃ with 7.2 OH per nm²", "note": "It binds more strongly beyond a barrier to its entry.", "r²SCAN+rVV10": -0.68, "rev-vdW-DF2": -0.62, "optB88-vdW": -0.84, "HSE06-D3(BJ)": -0.66}, {"member": "amorphous HfO₂ with 6.7 OH per nm²", "r²SCAN+rVV10": -0.79, "rev-vdW-DF2": -0.58, "optB88-vdW": -0.91, "HSE06-D3(BJ)": -0.89}, {"member": "amorphous MoO₃ with 4.1 OH per nm² (a model of molybdenum's native oxide)", "r²SCAN+rVV10": -0.86, "rev-vdW-DF2": -0.73, "optB88-vdW": -0.92, "HSE06-D3(BJ)": -0.85}, {"member": "amorphous SiO₂ with 4.1 OH per nm²", "r²SCAN+rVV10": -0.99, "rev-vdW-DF2": -0.85, "optB88-vdW": -1.03, "HSE06-D3(BJ)": -0.94}, {"member": "amorphous Ta₂O₅ with 4.7 OH per nm²", "note": "It's held by a transfer of charge, with no bond, and so this depends on its coverage.", "r²SCAN+rVV10": -0.81, "rev-vdW-DF2": -0.73, "optB88-vdW": -0.93, "HSE06-D3(BJ)": -0.68}, {"member": "amorphous TiO₂ with 4.1 OH per nm²", "note": "It's held by a transfer of charge, with no bond, and so this depends on its coverage.", "r²SCAN+rVV10": -0.91, "rev-vdW-DF2": -0.74, "optB88-vdW": -1.03, "HSE06-D3(BJ)": -0.88}, {"member": "amorphous WO₃ with 4.1 OH per nm² (a model of tungsten's native oxide)", "r²SCAN+rVV10": -0.68, "rev-vdW-DF2": -0.61, "optB88-vdW": -0.84, "HSE06-D3(BJ)": -0.82}, {"member": "bare C54-TiSi₂(001)", "r²SCAN+rVV10": -5.96, "rev-vdW-DF2": -5.45, "optB88-vdW": -5.49}, {"member": "bare Co(0001)", "r²SCAN+rVV10": -4.81, "rev-vdW-DF2": -4.12, "optB88-vdW": -4.13}, {"member": "bare Mo(110)", "note": "It's held by a transfer of charge, with no bond, and so this depends on its coverage.", "r²SCAN+rVV10": -2.78, "optB88-vdW": -2.51}, {"member": "bare Pt(111)", "r²SCAN+rVV10": -3.72, "rev-vdW-DF2": -3.04, "optB88-vdW": -3.07}, {"member": "bare Ru(0001)", "note": "It's held by a transfer of charge, with no bond, and so this depends on its coverage.", "r²SCAN+rVV10": -2.35, "rev-vdW-DF2": -1.82, "optB88-vdW": -2.06}, {"member": "bare TiN(100)", "r²SCAN+rVV10": -4.62, "rev-vdW-DF2": -3.52, "optB88-vdW": -3.9}, {"member": "bare W(110)", "note": "It's held by a transfer of charge, with no bond, and so this depends on its coverage.", "r²SCAN+rVV10": -2.11, "rev-vdW-DF2": -1.63, "optB88-vdW": -1.85}, {"member": "bare cubic TaN(100), distorted", "note": "Our TaN(100) has only three planes, which may be too few. ", "r²SCAN+rVV10": -6.14, "rev-vdW-DF2": -5.3, "optB88-vdW": -5.44}, {"member": "wurtzite CoO(0001) with 5.7 bridging OH per nm² (a model of cobalt's native oxide)", "note": "It's held by a transfer of charge, with no bond, and so this depends on its coverage. On the cobalt oxide, rev-vdW-DF2 and optB88-vdW nearly close the slab's gap (to 0.1 and 0.2 eV, against 0.9 in r²SCAN+rVV10 and 2.6 in HSE06-D3(BJ)), so their values there deserve less trust. For two layers' loss by heat they put the products 0.4 to 1.1 eV (18 to 36%) below r²SCAN+rVV10's, where HSE06-D3(BJ) put them 0.3 eV above.", "r²SCAN+rVV10": -1.44, "rev-vdW-DF2": -1.25, "optB88-vdW": -1.42, "HSE06-D3(BJ)": -0.77}, {"member": "β-Si₃N₄(0001) with 6.0 OH and 6.0 NH per nm²", "r²SCAN+rVV10": -0.66, "rev-vdW-DF2": -0.6, "optB88-vdW": -0.79, "HSE06-D3(BJ)": -0.59}]}, {"quantity": "the energy of the fastest reaction's top on the full layer, from the reactants, in eV"}, {"quantity": "the whole precursor's adsorption energy on the layer with one molecule missing, in eV", "methods_and_checks": ["Plane-wave PAW DFT on slabs in the DFT code. Learned potentials proposed the structures, r²SCAN+rVV10 converged them, and any other method is a single point on those. Energies have no zero-point terms. Each member has the fastest of its searched reactions, by transition-state theory at 250 °C and 10 Pa, so the sort can change along the series. A product can fall back until its by-product leaves, or until a further step uses it up, which is assumed to take a second. An H atom that splits off an arriving molecule on a metal is assumed not to return. The layer is one packing in a small periodic cell, on an ideal slab, and a missing molecule repeats in every cell. A real layer has a range of gaps, and boundaries and dirt, and can spread aside to make room. A co-reactant can also change it, as by hydrolysing a silane's remaining ligands. So these numbers don't say whether a real film grows. No barrier in a layer has been checked against a measurement. Forty cases on layers were searched again, from another seed and with twice the effort. In r²SCAN+rVV10, 76 bound states moved by 0.06 eV on average (5% of the binding), and three were lower by 0.2 to 0.9 eV. 126 reactions' tops moved by 0.15 eV (13% of their mean distance from the gas's level): 12 were lower by 0.2 to 1.3 eV, and 14 higher by 0.2 to 1.0. So the fastest rate at 250 °C moved over a hundredfold on 17 of 75 faces. Both searches share their potentials and their rules for sites, and can miss the same path. These are calculated steps on ideal slabs, and no forecast of whether or where a film grows, even where the methods agree. A rule that we built on such steps called 22 of 50 published cases of selective deposition rightly (44%), where always saying “no selectivity” gets 25."], "members": [{"member": "Cu₂O(100) with 5.6 bridging OH per nm² (a model of copper's native oxide)", "r²SCAN+rVV10": -2.98, "rev-vdW-DF2": -2.18, "optB88-vdW": -2.48, "HSE06-D3(BJ)": -2.88}, {"member": "amorphous Al₂O₃ with 7.2 OH per nm²", "r²SCAN+rVV10": -1.7, "rev-vdW-DF2": -1.49, "optB88-vdW": -1.74, "HSE06-D3(BJ)": -1.79}, {"member": "amorphous HfO₂ with 6.7 OH per nm²", "r²SCAN+rVV10": -0.95, "rev-vdW-DF2": -0.74, "optB88-vdW": -1.05, "HSE06-D3(BJ)": -1.11}, {"member": "amorphous MoO₃ with 4.1 OH per nm² (a model of molybdenum's native oxide)", "note": "It binds more strongly beyond a barrier to its entry.", "r²SCAN+rVV10": -1.45, "rev-vdW-DF2": -1.24, "optB88-vdW": -1.51, "HSE06-D3(BJ)": -1.44}, {"member": "amorphous SiO₂ with 4.1 OH per nm²", "note": "The full layer's own pose binds less well without the missing molecule.", "r²SCAN+rVV10": -0.81, "rev-vdW-DF2": -0.68, "optB88-vdW": -0.85, "HSE06-D3(BJ)": -0.83}, {"member": "amorphous Ta₂O₅ with 4.7 OH per nm²", "note": "It's held by a transfer of charge, with no bond, and so this depends on its coverage.", "r²SCAN+rVV10": -1.01, "rev-vdW-DF2": -0.85, "optB88-vdW": -1.08, "HSE06-D3(BJ)": -0.95}, {"member": "amorphous TiO₂ with 4.1 OH per nm²", "r²SCAN+rVV10": -1.54, "rev-vdW-DF2": -1.27, "optB88-vdW": -1.55, "HSE06-D3(BJ)": -1.65}, {"member": "amorphous WO₃ with 4.1 OH per nm² (a model of tungsten's native oxide)", "r²SCAN+rVV10": -1.87, "rev-vdW-DF2": -1.6, "optB88-vdW": -1.89, "HSE06-D3(BJ)": -1.86}, {"member": "bare C54-TiSi₂(001)", "r²SCAN+rVV10": -7.82, "rev-vdW-DF2": -7.31, "optB88-vdW": -7.4}, {"member": "bare Mo(110)", "r²SCAN+rVV10": -6.86, "rev-vdW-DF2": -6.37, "optB88-vdW": -6.38}, {"member": "bare Pt(111)", "r²SCAN+rVV10": -3.62, "rev-vdW-DF2": -2.94, "optB88-vdW": -2.91}, {"member": "bare Ru(0001)", "r²SCAN+rVV10": -6.2, "rev-vdW-DF2": -5.36, "optB88-vdW": -5.28}, {"member": "bare TiN(100)", "r²SCAN+rVV10": -6.82, "rev-vdW-DF2": -5.91, "optB88-vdW": -6.16}, {"member": "bare W(110)", "r²SCAN+rVV10": -6.62, "rev-vdW-DF2": -6.08, "optB88-vdW": -5.98}, {"member": "bare cubic TaN(100), distorted", "note": "Our TaN(100) has only three planes, which may be too few. ", "r²SCAN+rVV10": -8.4, "rev-vdW-DF2": -7.55, "optB88-vdW": -7.72}, {"member": "wurtzite CoO(0001) with 5.7 bridging OH per nm² (a model of cobalt's native oxide)", "note": "On the cobalt oxide, rev-vdW-DF2 and optB88-vdW nearly close the slab's gap (to 0.1 and 0.2 eV, against 0.9 in r²SCAN+rVV10 and 2.6 in HSE06-D3(BJ)), so their values there deserve less trust. For two layers' loss by heat they put the products 0.4 to 1.1 eV (18 to 36%) below r²SCAN+rVV10's, where HSE06-D3(BJ) put them 0.3 eV above.", "r²SCAN+rVV10": -4.15, "rev-vdW-DF2": -3.87, "optB88-vdW": -4.12, "HSE06-D3(BJ)": -4.33}]}, {"quantity": "the energy of the fastest reaction's top on the layer with one molecule missing, from the reactants, in eV"}]}